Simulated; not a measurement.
{"formula": "Na2EuMgSb2", "space_group": "Pmc2_1", "property": "magnetic ground state among collinear orders", "method": {"name": "r²SCAN+rVV10", "program": "dft", "known_error": "On compounds whose moments are Eu's in our tests, it told rightly whether a magnet has a net moment or is an antiferromagnet in 40 of 65, gave a net moment to 25 of the 51 antiferromagnets, and gave moments to all 6 that have no magnetic order. Its competing phases and elements may have used any of our builds. Put on one zero, their energies agreed within 0.13 meV per atom in nine of ten, but about one magnetic run in fifty ended in another state."}, "notes": ["The moments are spins alone, and a site's is that within a sphere whose radius is about 0.4 of its atom's shortest bond.", "A label such as Sb2 counts that element's sites, in the structure's order.", "The values with spin–orbit coupling rest on a further run, with no atom moved and the spins started along c. All the others leave it out.", "r²SCAN can make the volume of a compound of divalent Eu 5% too small.", "r²SCAN puts europium's filled 4f states too high, so the real gap may be much wider than r²SCAN's.", "The ground state's two gaps alone don't show whether spin–orbit coupling has inverted the bands."], "caution": "Some of these results are doubtful; see the notes after them.", "structure": {"cell": {"a": 4.769, "b": 9.04, "c": 7.904}, "sites": [["Na", "2a", 0, 0.1628, 0], ["Na", "2b", 0.5, 0.0823, 0.3214], ["Eu", "2a", 0, 0.4453, 0.3578], ["Mg", "2b", 0.5, 0.3126, 0.7016], ["Sb", "2a", 0, 0.1634, 0.6074], ["Sb", "2b", 0.5, 0.3779, 0.0727]], "relaxed_in": "r²SCAN+rVV10", "starting_structure": "a guess, made by putting other elements into another crystal's structure, and relaxing or resizing it with learned potentials"}, "values": {"magnetic_order": "ferromagnetic", "kind_of_order_is_decided_in_this_method": false, "net_moment_μB_per_formula_unit": 7.0, "magnetisation_T": 0.48, "site_moments_μB": {"Eu": 6.9, "Sb2": -0.05}, "with_spin_orbit": {"sizes_of_spin_moments_μB": {"Eu": 6.86}, "net_spin_moment_μB_per_formula_unit": 6.98}, "without_it_on_the_same_k_points": {"sizes_of_spin_moments_μB": {"Eu": 6.9}, "net_spin_moment_μB_per_formula_unit": 7.0}, "list_of_orders": [{"order": "parallel spins", "energy_meV_per_magnetic_atom": 0}, {"order": "spins opposed in none of the Eu–Eu pairs at 4.07 Å, none at 4.77 Å and all at 8.97 Å", "energy_meV_per_magnetic_atom": 0.3}, {"order": "spins opposed in none of the Eu–Eu pairs at 4.07 Å, all at 4.77 Å and half at 8.97 Å", "energy_meV_per_magnetic_atom": 3.2}, {"order": "spins opposed in none of the Eu–Eu pairs at 4.07 Å, all at 4.77 Å and none at 8.97 Å", "energy_meV_per_magnetic_atom": 3.3}, {"order": "spins opposed in all of the Eu–Eu pairs at 4.07 Å, none at 4.77 Å and none at 8.97 Å", "energy_meV_per_magnetic_atom": 7.7}]}, "ground_state": {"method": "r²SCAN+rVV10", "program": "dft", "energy_above_hull_meV_per_atom": 0}, "notes_on_the_results": {"notes": ["By their coarse meshes of k-points, the list's energies can be several meV off.", "The magnetic order is undecided, since the lowest states are too close to rank with confidence. One of them has opposed spins and no net moment, and the values are for another.", "This is the lowest state found from 11 collinear starts. The list's distances and energies, per Eu, are from rougher runs with fewer k-points, on the structure relaxed from parallel spins. With the full k-points, and relaxed only where that promised a gain, the best other state lies 0.3 meV per Eu higher. The list leaves out further states, from +3.3 up."]}}